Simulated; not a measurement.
{"material": "I4/mcm TlInTe₂(110) on P-3m1 La₂O₂S(0001)", "family": "junctions of semiconductors and insulators", "design": {"substrate": "La2O2S", "film": "TlInTe2", "fit": 1}, "method": "One abrupt interface between two stoichiometric slabs in vacuum, at 0 K, with the film strained to the substrate. Indices are on the axes of each space group's standard setting. Each crystal was relaxed beforehand in r²SCAN+rVV10 in VASP. The learned potential PET-MAD ranked its faces and endings, and with D3 chose the arrangement, and but for magnetic metals and some other magnets set the film's thinning and inner displacements and each slab's far face, which DFT holds as they are. r²SCAN+rVV10 in our DFT code (PAW, 480 eV, dipole correction) relaxed up to 6 Å on each side of the interface, and the same atoms of each slab alone, for up to three pairs of endings. The values are those of the pair with the highest work of separation less the cost of its two cuts, which is the potential's less what the bare slabs gain in DFT. Band edges are those of the unstrained bulk crystals in HSE06, plus any spin–orbit shift from r²SCAN in VASP, lined up by the atoms' potentials in each slab's middle, and followed to the interface along any field there.", "check_against_measurements": {"summary": "The valence offsets were compared with published measurements on 103 pairs, whatever face was measured, and the conduction offsets on 40, many of them derived from measured gaps. They were 0.91 and 0.93 eV off (root mean square). Half of the valence offsets were within 0.38 eV, but 19 missed by over 1 eV, and the worst by 3.9 eV. Sorted afterwards, those with a face that is said to be made neutral by a partly filled plane, or with a warning of a field, did no better than predicting no change, and those with a gap of over 6 eV were about 1.2 eV off. The work and the dipole are unchecked. About a fifth of the library was added after this comparison: most of its magnets, ordered alloys and semimetals, every crystal of over 24 atoms, and those with Pr, Nd or a noble gas.", "properties": {"valence offset": {"bar": "missed, with a mean error in a change of 0.92 eV, against a bar of 0.35 and 1.76 for predicting no change", "least_change_taken_as_resolved": "0.95 eV"}, "conduction offset": {"bar": "missed, with a mean error in a change of 0.70 eV, against a bar of 0.35 and 1.42 for predicting no change", "least_change_taken_as_resolved": "0.95 eV"}}}, "warnings": ["Spin–orbit coupling may close or invert TlInTe₂'s gap, which these edges don't allow for, so they may be out by a few tenths of an eV.", "Nothing tests how far the two crystals would react in time, or whether this interface could be grown. Other faces, endings or oxygen contents can give very different values."], "caution": "Some of these results are doubtful; see the notes after them.", "substrate": {"formula": "La2O2S", "space_group": "P-3m1", "lattice_lengths_A": [4.042, 4.042, 6.931], "face": "(0001)", "cells_in_the_ending": 1, "outer_planes_before_relaxing": "O, La at 0.6 Å, S at 2.6 Å", "on_the_relaxed_bare_face": "each element's outermost atom lies at a depth of 0.0 Å for O, 0.6 Å for La and 2.5 Å for S", "hse06_gap_eV": 4.08, "r2scan_rvv10_gap_without_spin_orbit_coupling_eV": 3.34, "spin_orbit_coupling_included": true, "bare_ionisation_energy_eV": 5.58, "bare_electron_affinity_eV": 1.49}, "film": {"formula": "TlInTe2", "space_group": "I4/mcm", "lattice_lengths_A": [8.534, 8.534, 7.23], "face": "(110)", "cells_in_the_ending": 1, "outer_planes_before_relaxing": "Tl, Te at 0.8 Å (the cut goes through a plane of Tl₂, and leaves it partly filled, with Tl)", "on_the_relaxed_bare_face": "each element's outermost atom lies at a depth of 0.0 Å for Tl, 0.4 Å for Te and 2.6 Å for In", "note": "The lattice lengths are the unstrained crystal's, and the bare levels the strained film's.", "hse06_gap_eV": 0.91, "r2scan_rvv10_gap_without_spin_orbit_coupling_eV": 0.71, "spin_orbit_coupling_included": true, "bare_ionisation_energy_eV": 4.46, "bare_electron_affinity_eV": 3.55}, "fit": "1 cell of TlInTe₂(110) on 3 of La₂O₂S(0001), with [1-11] along [1-100], in 42.5 Å² and 77 atoms; the film is strained by +0.5% and −3.2% in the plane and +1.2% along its normal", "values": {"valence_offset_eV": 1.23, "conduction_offset_eV": -1.94, "work_of_separation_J_per_m2": 0.32, "shortest_distance_across_A": 3.03, "interface_dipole_eV": 0.12, "alignment": "straddling (type I), with the lower conduction edge in TlInTe₂ and the higher valence edge in TlInTe₂"}, "standard_errors": {}, "definitions": {"valence_offset_eV": "The film's valence edge less the substrate's.", "conduction_offset_eV": "The film's conduction edge less the substrate's.", "work_of_separation_J_per_m2": "The energy to part the interface into two relaxed slabs, with the film still strained.", "shortest_distance_across_A": "The shortest distance between an atom of the substrate and one of the film.", "interface_dipole_eV": "How far joining raises the film's levels against the substrate's, from where a common vacuum level puts them."}, "search": ["the learned potential PET-MAD, with D3's dispersion, relaxed 32 placings, and has a work of separation of 0.37 J/m² for this one", "La₂O₂S ends, before relaxing and in one cell of its face, in O, La at 0.6 Å, S at 2.6 Å", "TlInTe₂ ends, before relaxing and in one cell of its face, in Tl, Te at 0.8 Å (the cut goes through a plane of Tl₂, and leaves it partly filled, with Tl)"], "other_endings": [], "bonding": "shortest distance across 3.03 Å (Tl–O, the film's atom first); contacts within 1.17 times their covalent radii and 0.7 Å of both atoms' shortest: Tl–La 2.4 per nm² at 3.59 Å, Te–La 2.4 per nm² at 3.66 Å", "structure": {"cell_A": [[0.0, 7.002, 0.0], [-6.064, -3.501, 0.0], [0.0, 0.0, 60.48]], "symbols": "O La S La O O La S La O O La S La O O La S La O O La S La O O La S La O O La S La O O La S La O O La S La O Tl Te In In Te Te Te Tl Tl Te In In Te Te Te Tl Tl Te In In Te Te Te Tl Tl Te In In Te Te Te Tl", "substrate_atoms": 45, "positions_from_the_learned_potential_A": [[-4.05, 2.33, 7.76], [-2.03, 1.16, 8.33], [-4.05, 0.0, 10.3], [-4.05, 2.33, 12.25], [-2.02, 1.17, 12.88], [-4.04, 2.33, 14.66], [-2.02, 1.17, 15.3], [-4.04, -0.0, 17.24], [-4.04, 2.33, 19.18], [-2.02, 1.17, 19.82], [-4.04, 2.33, 21.6], [-2.02, 1.17, 22.24], [-4.05, 0.0, 24.17], [-4.06, 2.32, 26.13], [-1.98, 1.21, 26.64], [-0.01, 2.33, 7.76], [-4.05, -2.34, 8.33], [-0.0, 0.0, 10.3], [-0.01, 2.33, 12.25], [-4.04, -2.33, 12.88], [-0.0, 2.33, 14.66], [-4.04, -2.33, 15.3], [0.0, 0.0, 17.24], [-0.0, 2.33, 19.18], [-4.04, -2.33, 19.82], [-0.0, 2.33, 21.6], [-4.04, -2.33, 22.24], [-0.0, 7.0, 24.16], [-6.06, -1.16, 26.13], [-4.06, 4.63, 26.7], [-2.03, 5.83, 7.76], [-0.01, 4.66, 8.33], [-2.03, 3.5, 10.3], [-2.03, -1.17, 12.25], [-0.0, 4.67, 12.88], [-2.02, 5.83, 14.66], [-0.0, 4.67, 15.3], [-2.02, 3.5, 17.24], [-2.02, 5.83, 19.18], [-0.0, 4.67, 19.82], [-2.02, 5.83, 21.6], [-0.01, 4.67, 22.23], [-2.03, 3.51, 24.16], [-2.02, -1.15, 26.18], [-0.03, 4.67, 26.71], [-5.83, 1.48, 52.72], [-5.8, -2.0, 52.34], [-1.27, 0.7, 50.13], [-4.3, -1.14, 50.12], [-3.9, 1.66, 50.08], [-1.67, 4.9, 50.06], [-5.82, -1.97, 47.9], [-2.78, 3.29, 47.03], [-5.81, 1.54, 47.03], [-2.78, -0.22, 46.2], [-4.3, -1.08, 43.98], [-1.26, 0.65, 43.98], [-0.86, 3.44, 43.98], [-4.7, 3.13, 43.98], [-2.78, -0.22, 41.77], [-5.81, 1.54, 40.93], [-2.78, 3.29, 40.93], [-5.81, -1.97, 40.09], [-1.27, 0.67, 37.87], [-4.29, -1.1, 37.87], [-3.9, 1.69, 37.87], [-1.67, 4.88, 37.87], [-5.81, -1.97, 35.66], [-2.78, 3.29, 34.82], [-5.81, 1.54, 34.82], [-2.77, -0.23, 33.92], [-4.3, -1.11, 31.74], [-1.28, 0.63, 31.7], [-0.85, 3.42, 31.83], [-4.73, 3.11, 31.66], [-2.89, -0.15, 29.5], [-2.63, 3.49, 29.18]], "relaxed_positions_A": [[-4.05, 2.33, 7.76], [-2.03, 1.16, 8.33], [-4.05, 0.0, 10.3], [-4.05, 2.33, 12.25], [-2.02, 1.17, 12.88], [-4.04, 2.33, 14.66], [-2.02, 1.17, 15.3], [-4.04, 0.0, 17.24], [-4.04, 2.33, 19.18], [-2.02, 1.17, 19.82], [-4.04, 2.33, 21.6], [-2.02, 1.17, 22.23], [-4.04, -0.01, 24.18], [-4.06, 2.32, 26.09], [-1.99, 1.21, 26.62], [-0.01, 2.33, 7.76], [-4.05, -2.34, 8.33], [-0.0, 0.0, 10.3], [-0.01, 2.33, 12.25], [-4.04, -2.33, 12.88], [0.0, 2.33, 14.66], [-4.04, -2.33, 15.3], [0.0, 0.0, 17.24], [0.0, 2.33, 19.18], [-4.04, -2.33, 19.82], [0.0, 2.33, 21.6], [-4.04, -2.34, 22.23], [0.0, 7.0, 24.17], [-6.06, -1.16, 26.12], [-4.05, 4.63, 26.71], [-2.03, 5.83, 7.76], [-0.01, 4.66, 8.33], [-2.03, 3.5, 10.3], [-2.03, -1.17, 12.25], [0.0, 4.67, 12.88], [-2.02, 5.83, 14.66], [0.0, 4.67, 15.3], [-2.02, 3.5, 17.24], [-2.02, 5.83, 19.18], [0.0, 4.67, 19.82], [-2.02, 5.83, 21.6], [-0.0, 4.67, 22.23], [-2.03, 3.51, 24.17], [-2.02, -1.16, 26.14], [-0.03, 4.67, 26.69], [-5.82, 1.47, 52.71], [-5.78, -2.01, 52.33], [-1.25, 0.69, 50.12], [-4.29, -1.16, 50.11], [-3.88, 1.64, 50.07], [-1.65, 4.88, 50.06], [-5.8, -1.99, 47.89], [-2.76, 3.28, 47.03], [-5.79, 1.52, 47.03], [-2.77, -0.23, 46.19], [-4.29, -1.1, 43.97], [-1.25, 0.63, 43.97], [-0.85, 3.42, 43.97], [-4.68, 3.11, 43.98], [-2.77, -0.23, 41.76], [-5.79, 1.53, 40.92], [-2.76, 3.27, 40.92], [-5.8, -1.98, 40.08], [-1.25, 0.65, 37.87], [-4.28, -1.12, 37.87], [-3.88, 1.67, 37.87], [-1.65, 4.86, 37.87], [-5.8, -1.98, 35.65], [-2.76, 3.28, 34.81], [-5.79, 1.52, 34.81], [-2.75, -0.24, 33.96], [-4.29, -1.11, 31.78], [-1.27, 0.62, 31.72], [-0.84, 3.41, 31.86], [-4.71, 3.12, 31.68], [-2.9, -0.13, 29.54], [-2.59, 3.55, 29.13]], "largest_force_eV_per_A": 0.008}, "notes_on_the_results": {"warnings": ["TlInTe₂'s bare levels, and so the dipole, are those of its partly filled plane, and may be far from a real surface's. So may the line-up, where the crystals hardly bond."]}, "run_times": ["structure search with the learned potential PET-MAD and D3 (77 atoms): 133 s on 16 vCPUs (AMD EPYC).", "r²SCAN+rVV10 potentials and edges of a bulk crystal in our DFT code, 2 runs (5 to 8 atoms): 5 to 8 s each on 16 vCPUs (AMD EPYC, Intel Xeon).", "HSE06 band edges of a bulk crystal in our DFT code, 2 runs (5 to 8 atoms): 8 to 12 s each on 16 vCPUs (AMD EPYC).", "r²SCAN+rVV10 relaxation of a slab in our DFT code, 3 runs (32 to 77 atoms): 44 to 626 s each on 16 vCPUs (AMD EPYC).", "r²SCAN+rVV10 single point of a slab in our DFT code, 3 runs (32 to 77 atoms): 30 to 110 s each on 16 vCPUs (AMD EPYC, Intel Xeon)."]}